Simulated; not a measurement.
{"series": "Adsorption of the compounds M(NMe2)4 on bare CoSi₂(111), ending in a Si–Co–Si trilayer", "what_changes": "the central atom M", "about": "These values are gathered from the members' own records, and the series may have further members that aren't given here. A pair of members is compared in the methods that have both. The methods disagree on it if two put it in opposite orders, each by more than any stated margin, and it's otherwise too close to tell if one is within that margin. Signs are counted likewise. A percentage is null where the mean size is within the margin. Agreement between methods doesn't show that they're right.", "quantities": [{"quantity": "adsorption energy, in eV", "methods_and_checks": ["Plane-wave PAW DFT, with one adsorbate in a periodic slab's cell. A learned potential proposed the poses, r²SCAN+rVV10 relaxed the best, and the other functionals took its lowest structure, which they relaxed again on metals and left as it was elsewhere, so another form may be lower in them. Each value is for the lowest structure found in which the adsorbate stays whole, counted from the clean slab and the free adsorbate, and is negative for binding. A member that reacted in every start, or in effect in its lowest structure, is missing. Reactions weren't searched for and no barrier was calculated, so a member with no remark on a lower product may be only metastable too. Members can also differ in their cell, as each one's coverage shows, and unlike surfaces in their slab's thickness and in how fully they're ended."], "members": [{"member": "Ti(NMe2)4", "note": "0.9 per nm²; N bonded to the surface's Si at 1.85 Å; its class is unchecked against measurements", "r²SCAN+rVV10": -3.11, "rev-vdW-DF2": -2.58, "vdW-DF2": -0.76}, {"member": "Zr(NMe2)4", "note": "0.9 per nm²; N bonded to the surface's Si at 1.86 Å; its class is unchecked against measurements", "r²SCAN+rVV10": -4.2, "rev-vdW-DF2": -3.59, "vdW-DF2": -1.62}, {"member": "Sn(NMe2)4", "note": "0.9 per nm²; Sn bonded to the surface's Co at 2.60 Å, with 2 Sn–N bonds much stretched; the search also met a lower product of a reaction, at -4.80 eV in r²SCAN+rVV10; its class is unchecked against measurements; its own record has a doubt", "r²SCAN+rVV10": -4.24, "rev-vdW-DF2": -3.92}, {"member": "Hf(NMe2)4", "note": "0.9 per nm²; N bonded to the surface's Si at 1.87 Å; its class is unchecked against measurements", "r²SCAN+rVV10": -3.88, "rev-vdW-DF2": -3.28, "vdW-DF2": -1.29}], "agreement": {"margin": 0.05, "all methods": {"on_each_member's_sign": {"agree": 4, "disagree": 0}, "on_each_pair's_order": {"agree": 5, "disagree": 0, "too_close_to_tell": 1}}, "rev-vdW-DF2 against r²SCAN+rVV10": {"on_each_member's_sign": {"agree": 4, "disagree": 0}, "on_each_pair's_order": {"agree": 5, "disagree": 0, "too_close_to_tell": 1}, "mean_difference": 0.515, "mean_absolute_difference_as_percent_of_the_mean_size": 13.4, "mean_absolute_difference_in_changes_between_members_as_percent_of_their_mean_size": 25.3}, "vdW-DF2 against r²SCAN+rVV10": {"on_each_member's_sign": {"agree": 3, "disagree": 0}, "on_each_pair's_order": {"agree": 3, "disagree": 0}, "mean_difference": 2.51, "mean_absolute_difference_as_percent_of_the_mean_size": 67.2, "mean_absolute_difference_in_changes_between_members_as_percent_of_their_mean_size": 22.0}}}]}